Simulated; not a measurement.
{"formula": "LuAg6O8Cl", "space_group": "Fm-3m", "property": "Bader charges", "method": {"name": "r²SCAN, with Bader's analysis of the density", "program": "our DFT code", "known_error": "In our tests on over 100 crystals, our DFT code's and VASP's mean charges of an element differed by 0.01 e in the median, and by about 0.3 e at most, in perchlorates, where our DFT code's match a calculation with all the electrons."}, "notes": ["A Bader charge is not an oxidation state: in a salt it's usually smaller, and in an alloy it also counts how the atoms share the space.", "Our own script averages the atoms' charges, and gives any maximum of the density on a bond between two like atoms of a non-metal or metalloid to those atoms.", "Electrons between the atoms, as in an electride, count as an atom's unless the density has a maximum there."], "caution": "The crystal's structure or ground state is in some doubt; see the notes after the results.", "structure": {"cell": {"a": 9.86}, "sites": [["Ag", "24d", 0, 0.25, 0.25], ["Lu", "4a", 0, 0, 0], ["Cl", "4b", 0.5, 0.5, 0.5], ["O", "32f", 0.1373, 0.1373, 0.1373]], "relaxed_in": "r²SCAN", "starting_structure": "a guess, made by putting other elements into another crystal's structure, and relaxing or resizing it with learned potentials"}, "values": {"mean_charges_e": {"Ag": 1.05, "Lu": 2.27, "Cl": -0.76, "O": -0.97}, "mean_basin_volumes_Å3": {"Ag": 16.9, "Lu": 11.7, "Cl": 32.1, "O": 11.8}}, "ground_state": {"method": "r²SCAN", "program": "our DFT code", "energy_above_hull_meV_per_atom": 0, "magnetic_order": "none"}, "notes_on_the_results": {"notes": ["The remaining notes are on the crystal's structure and ground state.", "By the formula's charges, there are holes on its Ag or its anions, which r²SCAN may spread too far. So the real crystal may have moments or a gap, as most other salts with such holes do in our calculations."]}, "run_times": {"this_property": ["Our DFT code, r²SCAN single point with Bader charges (16 atoms, 7×7×7 k-mesh): 24 s on 4 vCPUs (Intel Xeon)."]}}